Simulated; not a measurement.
{"formula": "Ag3(AsO4)2", "space_group": "P2_1/c", "property": "band gap", "method": {"name": "HSE06, without phonons or spin–orbit coupling", "program": "dft", "known_error": "We have no test on such magnets, and in our tests on 44 magnetic insulators of 3d metals HSE06 missed the measured gap by 0.7 eV on average."}, "notes": ["The least direct gap is taken within one spin.", "HSE06's band edges were sought on its k-mesh, at points where the ground state's bands lie at or near their edges, and where its own levels pointed to a narrower gap. So a place that symmetry doesn't fix is usually taken from those bands, and is only rough.", "Coordinates of k are in the reciprocal axes of the conventional cell.", "The remaining notes are on the crystal's structure and ground state.", "r²SCAN can choose the wrong magnetic order, or give one to a crystal that really has none."], "caution": "The crystal's structure or ground state is in some doubt; see the notes after the results.", "structure": {"cell": {"a": 5.847, "b": 11.99, "c": 5.442, "beta": 112.47}, "sites": [["Ag", "2a", 0, 0, 0], ["Ag", "4e", 0.363, 0.1538, 0.7015], ["As", "4e", 0.2492, 0.6215, 0.0967], ["O", "4e", -0.0089, 0.2061, 0.459], ["O", "4e", 0.2142, -0.0015, 0.7566], ["O", "4e", 0.2923, 0.5782, 0.816], ["O", "4e", 0.5194, 0.6781, 0.3054]], "relaxed_in": "r²SCAN", "starting_structure": "a guess, made by putting other elements into another crystal's structure, and relaxing or resizing it with learned potentials"}, "values": {"band_gap_eV": 1.79, "gap_type": "indirect, but nearly direct", "valence_top_at": "near k = (0.48, 0, −0.46)", "conduction_bottom_at": "near k = (0.41, 0, −0.13)", "least_direct_gap_eV": 1.82, "least_direct_gap_at": "zone-boundary point k = (0.5, 0, 0)", "sizes_of_the_largest_moments_within_atomic_spheres_μB": {"Ag": 0.51, "O": 0.12}}, "ground_state": {"method": "r²SCAN", "program": "dft", "energy_above_hull_meV_per_atom": 40, "band_gap_eV": 0.44, "magnetic_order": "ferrimagnetic"}, "notes_on_the_results": {"notes": ["Both edges belong to the minority spin.", "The remaining notes are on the crystal's structure and ground state.", "The crystal's relaxation moved far from the starting structure."]}, "run_times": {"this_property": ["HSE06 single point with band energies (26 atoms, 20 k-points, bands at 11 k-points, spin-polarised): 91 s on 16 vCPUs (AMD EPYC)."]}}